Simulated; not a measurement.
{"series": "Ordered monolayers: R = 12,12,12-trifluorododecyl; bare monoclinic HfO₂(001); 2.53 molecules per nm²", "what_changes": "the head", "about": "These values are gathered from the members' own records, and the series may have further members that aren't given here. A pair of members is compared in the methods that have both. The methods disagree on it if two put it in opposite orders, each by more than any stated margin, and it's otherwise too close to tell if one is within that margin. Signs are counted likewise. A percentage is null where the mean size is within the margin. Agreement between methods doesn't show that they're right.", "quantities": [{"quantity": "the energy of the equation, per molecule, in eV", "methods_and_checks": ["Plane-wave PAW DFT in VASP 6.6.1, at 0 K with no vibrations. rev-vdW-DF2 relaxed the structures, and r²SCAN+rVV10, optB88-vdW and BEEF-vdW are single points on those. These calculations missed our marks against measured monolayers, as their changes of work function are off by 69 to 87%, mostly too negative, and their energies are unchecked. A second, harder search of 55 random layers found a packing over 0.1 eV lower for 3 of them, by up to 0.3 eV (16%). It moved their changes of work function, which depend strongly on the packing, by about 0.14 eV (12%) on average, and by up to 1.6 eV."], "members": [{"member": "R–COOH → RCOO* + H*", "note": "One of the face's O has moved by 2.0 Å under the layer, and the values include that change of the face.", "rev-vdW-DF2": -3.36, "r²SCAN+rVV10": -3.67, "optB88-vdW": -3.89, "BEEF-vdW": -2.85}, {"member": "R–SH → RS* + H*", "note": "One of the face's O has moved by 2.2 Å under the layer, and the values include that change of the face.", "rev-vdW-DF2": -2.38, "r²SCAN+rVV10": -2.64, "optB88-vdW": -2.87, "BEEF-vdW": -1.89}], "agreement": {"margin": 0.1, "all methods": {"on_each_member's_sign": {"agree": 2, "disagree": 0}, "on_each_pair's_order": {"agree": 1, "disagree": 0}}, "r²SCAN+rVV10 against rev-vdW-DF2": {"on_each_member's_sign": {"agree": 2, "disagree": 0}, "on_each_pair's_order": {"agree": 1, "disagree": 0}, "mean_difference": -0.285, "mean_absolute_difference_as_percent_of_the_mean_size": 9.9, "mean_absolute_difference_in_changes_between_members_as_percent_of_their_mean_size": 5.1}, "optB88-vdW against rev-vdW-DF2": {"on_each_member's_sign": {"agree": 2, "disagree": 0}, "on_each_pair's_order": {"agree": 1, "disagree": 0}, "mean_difference": -0.51, "mean_absolute_difference_as_percent_of_the_mean_size": 17.8, "mean_absolute_difference_in_changes_between_members_as_percent_of_their_mean_size": 4.1}, "BEEF-vdW against rev-vdW-DF2": {"on_each_member's_sign": {"agree": 2, "disagree": 0}, "on_each_pair's_order": {"agree": 1, "disagree": 0}, "mean_difference": 0.5, "mean_absolute_difference_as_percent_of_the_mean_size": 17.4, "mean_absolute_difference_in_changes_between_members_as_percent_of_their_mean_size": 2.0}}}, {"quantity": "the change of work function, in eV", "methods_and_checks": ["Plane-wave PAW DFT in VASP 6.6.1, at 0 K with no vibrations. rev-vdW-DF2 relaxed the structures, and r²SCAN+rVV10, optB88-vdW and BEEF-vdW are single points on those. These calculations missed our marks against measured monolayers, as their changes of work function are off by 69 to 87%, mostly too negative, and their energies are unchecked. A second, harder search of 55 random layers found a packing over 0.1 eV lower for 3 of them, by up to 0.3 eV (16%). It moved their changes of work function, which depend strongly on the packing, by about 0.14 eV (12%) on average, and by up to 1.6 eV."], "members": [{"member": "R–COOH → RCOO* + H*", "note": "One of the face's O has moved by 2.0 Å under the layer, and the values include that change of the face.", "rev-vdW-DF2": -0.96, "r²SCAN+rVV10": -0.98, "optB88-vdW": -0.96, "BEEF-vdW": -0.91}, {"member": "R–SH → RS* + H*", "note": "One of the face's O has moved by 2.2 Å under the layer, and the values include that change of the face.", "rev-vdW-DF2": -0.62, "r²SCAN+rVV10": -0.59, "optB88-vdW": -0.61, "BEEF-vdW": -0.55}], "agreement": {"margin": 0.3, "all methods": {"on_each_member's_sign": {"agree": 2, "disagree": 0}, "on_each_pair's_order": {"agree": 1, "disagree": 0}}, "r²SCAN+rVV10 against rev-vdW-DF2": {"on_each_member's_sign": {"agree": 2, "disagree": 0}, "on_each_pair's_order": {"agree": 1, "disagree": 0}, "mean_difference": 0.005, "mean_absolute_difference_as_percent_of_the_mean_size": 3.2, "mean_absolute_difference_in_changes_between_members_as_percent_of_their_mean_size": 14.7}, "optB88-vdW against rev-vdW-DF2": {"on_each_member's_sign": {"agree": 2, "disagree": 0}, "on_each_pair's_order": {"agree": 1, "disagree": 0}, "mean_difference": 0.005, "mean_absolute_difference_as_percent_of_the_mean_size": 0.6, "mean_absolute_difference_in_changes_between_members_as_percent_of_their_mean_size": 2.9}, "BEEF-vdW against rev-vdW-DF2": {"on_each_member's_sign": {"agree": 2, "disagree": 0}, "on_each_pair's_order": {"agree": 1, "disagree": 0}, "mean_difference": 0.06, "mean_absolute_difference_as_percent_of_the_mean_size": 7.6, "mean_absolute_difference_in_changes_between_members_as_percent_of_their_mean_size": 5.9}}}]}